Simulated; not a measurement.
{"property": "nucleation of a metal on a surface: a small cluster, flat against heaped", "metal": "Nb", "atoms": 2, "substrate": "bare monoclinic HfO₂(-111)", "series": ["Nb clusters on bare monoclinic HfO₂(-111), by the number of atoms", "Clusters of 2 atoms on bare monoclinic HfO₂(-111), by the metal", "Clusters of 2 Nb atoms, by the substrate"], "slab": "The slab was cut from the bulk crystal, with 3 trilayers, of which the lowest is held. Its back is bare and relaxed. Its cell has 108 atoms.", "method": "Plane-wave PAW DFT, with a dipole correction, a 2×2 k-mesh and 0.03 eV of Gaussian smearing, from which the energies are extrapolated to none. r²SCAN+rVV10 (cutoff 570 eV) chose the structures. PBEsol (510 eV) and rev-vdW-DF2 (510 eV) relaxed those again wherever they give a value, with no wider search. All are on r²SCAN+rVV10's lattice. HSE06+D3(BJ) (510 eV) gives single points on r²SCAN+rVV10's structures. In the DFT code each final energy had a search for lower electronic states with collinear spins, which doesn't try every magnetic order. There is no spin–orbit, zero-point or thermal term, and no vibrations were calculated. The free atom is in each method's lowest state, which needn't be the real atom's.", "search": "The learned potentials PET-MAD-S v1.6.0 and PET-OMat-S v1.0.0 (with D3) and a third one relaxed 350 random, grown and altered starts, and any that split or came within 4.3 Å of its periodic image was dropped. r²SCAN+rVV10 at 450 eV on a 1×1 k-mesh shifted off Γ began to relax 20 of their low structures, and went on with 10, of which 3 had the full settings. A potential also chose some of the relaxations' steps, but every structure here ends on DFT's own forces (at most 0.06 eV/Å, or 0.08 in the other relaxed methods).", "definitions": "A cluster is heaped if an atom sits on top of others, or stands over 1.2 Å above one and clearly further from the slab, so an upright one counts. Any other is called flat, and can be tilted, puckered or even three-dimensional. Either may be a saddle. One under which a bond of the slab has parted counts apart, as reacted. Reactions, alloying and defects weren't searched for. But for their difference, the energies are of the lower of flat and heaped, and a positive binding is a gain.", "known_errors": "This method missed our own marks against measurements. In r²SCAN+rVV10, dimers' binding on metals had a median error of 47% (0.09 eV; always guessing the measured median gives 34%), too strong in 6 of 14, with the right sign in 10 of 11 changes over 0.1 eV. Lone atoms' binding, nearly all on metals, had a median error of 26% (0.53 eV; always guessing the measured median gives 15%), too strong in 21 of 26, with the right sign in 48 of 62 changes over 0.1 eV. Whether the flat cluster of six is the lower gave the observed wetting in 50 of 59 pairs, and wrongly said 'wets' in 9 and 'does not wet' in 0, while guessing that metals alone are wetted gets 50. No nitride, silica or passivated face was among these. A search of twice the effort from another seed, on 25 random pairs of this sort, ended over 0.1 eV lower for 8 of 129 structures and as much higher for 1 (by at most 1.2 eV, or 11% of that one's binding against free atoms). It found 6 forms that the first hadn't, and missed 3. With a denser mesh (and a metal one layer thicker) or a wider sheet, the binding per atom of 12 clusters of four against free atoms moved by at most 0.09 eV (2%). Heaped less flat moved by at most 0.11 eV (10% of its mean size), but for one case whose new search missed the lowest heap, by 2.0 eV.", "doubts": ["Some of these results are doubtful; see the notes after them."], "energies_eV": {"binding per atom, against lone adatoms": {"r²SCAN+rVV10": 1.25, "PBEsol": 1.61, "rev-vdW-DF2": 1.56, "HSE06+D3(BJ)": 1.26}, "binding of the last atom, against a lone adatom": {"r²SCAN+rVV10": 2.51, "PBEsol": 3.23, "rev-vdW-DF2": 3.13, "HSE06+D3(BJ)": 2.51}, "energy per atom over the bulk metal": {"r²SCAN+rVV10": 2.76, "PBEsol": 2.98, "rev-vdW-DF2": 2.84}, "binding per atom, against free atoms": {"r²SCAN+rVV10": 4.0, "PBEsol": 4.73, "rev-vdW-DF2": 4.5, "HSE06+D3(BJ)": 3.98}}, "agreement_on_the_sign": {"binding per atom, against lone adatoms": "all 4 methods agree"}, "forms_not_found": {"heaped": "Of the heaped structures that r²SCAN+rVV10 followed, 7 became flat and 1 reacted with the surface."}, "reacted_over_the_lowest_intact_in_r²SCAN+rVV10_eV": -0.01, "structures_in_r²SCAN+rVV10": {"surface_cell_ang": [[11.87, 0.0], [-4.94, 11.03]], "flat": {"shape": "a line", "raised_atoms": 0, "distances_between_neighbours_ang": [2.25], "each_atom's_nearest_in_the_slab_ang": ["O 2.16, O 2.20", "O 2.08"], "heights_over_the_clean_slab's_highest_atom_but_H_ang": [1.08, 1.13], "largest_move_of_a_slab_atom_but_H_ang": 0.41, "bader_charge_e": 0.6, "atoms'_Hirshfeld_moments_muB": [1.2, 0.7], "moment_of_the_cell_muB": 2.0, "highest_filled_and_lowest_empty_level_on_the_mesh_from_the_vacuum_eV": [-3.95, -2.69], "binding_within_the_cluster_lifted_off_and_frozen_eV": 3.28, "binding_of_that_frozen_cluster_to_the_slab_eV": 4.73, "distance_to_its_periodic_image_ang": 10.8, "atoms_from_its_middle_ang": ["Nb -0.59 -0.96 -0.02", "Nb 0.59 0.96 0.02"], "nearest_slab_atoms_ang": ["O 1.25 1.11 -1.94", "O -2.41 -1.40 -1.09", "O 0.25 -2.46 -1.40", "Hf -0.93 1.52 -2.42", "Hf 1.58 -0.96 -2.22", "O -0.49 -0.49 -3.08", "Hf -1.47 -2.40 -2.69", "Hf 2.17 3.08 -1.98"]}, "reacted": {"shape": "a line", "distances_between_neighbours_ang": [2.24], "each_atom's_nearest_in_the_slab_ang": ["O 2.00", "O 2.02, O 2.19"], "heights_over_the_clean_slab's_highest_atom_but_H_ang": [1.2, 1.01], "slab_bonds_parted": {"Hf–O": 1}, "largest_move_of_a_slab_atom_but_H_ang": 1.65, "bader_charge_e": 0.68, "atoms'_Hirshfeld_moments_muB": [-0.2, 0.5], "moment_of_the_cell_muB": 0.0, "highest_filled_and_lowest_empty_level_on_the_mesh_from_the_vacuum_eV": [-3.83, -3.02], "distance_to_its_periodic_image_ang": 9.6, "atoms_from_its_middle_ang": ["Nb -1.11 0.07 0.09", "Nb 1.11 -0.07 -0.09"], "nearest_slab_atoms_ang": ["O -1.78 1.65 -0.93", "O 1.87 1.50 -1.11", "O 1.66 -1.13 -1.93", "Hf -0.46 -1.88 -2.12", "Hf 0.06 2.29 -1.86", "Hf 2.83 0.54 -2.67", "Hf -2.96 0.84 -2.42"]}}, "states_in_HSE06+D3(BJ)": {"flat": {"moment_of_the_cell_muB": 2.0, "highest_filled_and_lowest_empty_level_on_the_mesh_from_the_vacuum_eV": [-4.13, -2.35]}, "clean slab": {"band_edges_from_the_vacuum_on_a_2x2_mesh_through_Gamma_eV": [-7.52, -1.91]}}, "lone_adatom": {"binding_against_the_free_atom_eV": {"r²SCAN+rVV10": 2.75, "PBEsol": 3.11, "rev-vdW-DF2": 2.94, "HSE06+D3(BJ)": 2.72}, "in_r²SCAN+rVV10": {"each_atom's_nearest_in_the_slab_ang": ["O 2.03, O 2.15"], "heights_over_the_clean_slab's_highest_atom_but_H_ang": [0.73], "largest_move_of_a_slab_atom_but_H_ang": 0.31, "bader_charge_e": 0.51, "atoms'_Hirshfeld_moments_muB": [2.3], "moment_of_the_cell_muB": 3.0, "highest_filled_and_lowest_empty_level_on_the_mesh_from_the_vacuum_eV": [-3.82, -2.62]}}, "free_atom's_unpaired_electrons": {"r²SCAN+rVV10": 5.0, "PBEsol": 5.0, "rev-vdW-DF2": 5.0, "HSE06+D3(BJ)": 5.0}, "bulk_metal_cohesive_energy_eV": {"r²SCAN+rVV10": 6.76, "PBEsol": 7.7, "rev-vdW-DF2": 7.34}, "clean_slab_in_r²SCAN+rVV10": {"band_edges_from_the_vacuum_on_a_2x2_mesh_through_Gamma_eV": [-6.84, -2.35]}, "notes_on_the_results": {"doubts": ["With 1 Nb a reacted structure lies lower in r²SCAN+rVV10, so the intact ones that the energies use are only metastable.", "The program questioned the state or energy of the free atom in PBEsol (fractionally_occupied_shell) and the free atom in rev-vdW-DF2 (fractionally_occupied_shell)."]}, "run_times": ["relaxations with a learned potential, and not DFT, 5 runs (109 to 110 atoms): 1 to 12 s each on one shared H100.", "search for a cluster's structures on the learned potential PET-MAD-S v1.6.0, 2 runs (109 to 110 atoms): 336 to 642 s each on 8 vCPUs (Intel Xeon).", "search for a cluster's structures on the learned potential PET-OMat-S v1.0.0, 2 runs (109 to 110 atoms): 240 to 397 s each on 8 vCPUs (Intel Xeon).", "r²SCAN+rVV10 points of a first look at a cluster, in the DFT code, 15 runs (109 to 110 atoms): 364 to 2,624 s each on 8 vCPUs (AMD EPYC, AMD EPYC 9755, Intel Xeon).", "r²SCAN+rVV10 points of a first look at a cluster (first steps chosen on PET-MAD-S v1.6.0, corrected to them), in the DFT code, 5 runs (109 to 110 atoms): 653 to 1,979 s each on 8 vCPUs (AMD EPYC 9755, Intel Xeon).", "r²SCAN+rVV10 points of a first look at a cluster (first steps chosen on PET-OMat-S v1.0.0, corrected to them), in the DFT code, 12 runs (109 to 110 atoms): 368 to 1,440 s each on 8 vCPUs (AMD EPYC, AMD EPYC 9755, Intel Xeon).", "r²SCAN+rVV10 points that relax a cluster, in the DFT code, 7 runs (109 to 110 atoms): 225 to 4,506 s each on 8 vCPUs (AMD EPYC, AMD EPYC 9755, Intel Xeon).", "r²SCAN+rVV10 points that relax a cluster (first steps chosen on PET-OMat-S v1.0.0, corrected to them), in the DFT code, 7 runs (109 to 110 atoms): 986 to 6,192 s each on 8 vCPUs (AMD EPYC, Intel Xeon).", "r²SCAN+rVV10 points that relax a cluster, with the search for lower states, in the DFT code, 5 runs (109 to 110 atoms): 1,637 to 3,128 s each on 16 vCPUs (AMD EPYC, Intel Xeon, Intel Xeon 6975P-C).", "r²SCAN+rVV10 points that relax a cluster (first steps chosen on PET-MAD-S v1.6.0, corrected to them), in the DFT code (110 atoms): 5,770 s on 8 vCPUs (Intel Xeon).", "r²SCAN+rVV10 points that relax a cluster, with the search for lower states (first steps chosen on PET-OMat-S v1.0.0, corrected to them), in the DFT code, 2 runs (109 to 110 atoms): 1,468 to 4,153 s each on 16 vCPUs (AMD EPYC, AMD EPYC 9755).", "PBEsol points that relax a cluster, with the search for lower states, in the DFT code, 2 runs (109 to 110 atoms): 740 to 1,056 s each on 16 vCPUs (AMD EPYC, AMD EPYC 9755).", "rev-vdW-DF2 points that relax a cluster, with the search for lower states, in the DFT code, 2 runs (109 to 110 atoms): 952 to 1,848 s each on 16 vCPUs (Intel Xeon, Intel Xeon 6975P-C).", "HSE06+D3(BJ) single point of a cluster on its slab, with the search for lower states, in the DFT code, 2 runs (109 to 110 atoms): 149 to 167 s each on one H100.", "r²SCAN+rVV10 single points of a cluster lifted off its slab, with the search for lower states, in the DFT code (2 atoms): 124 s on 8 vCPUs (AMD EPYC).", "r²SCAN+rVV10 relaxation of a clean slab (108 atoms): 353 s on 16 vCPUs (AMD EPYC).", "test of whether clusters break a slab's bonds, on the learned potential PET-MAD-S v1.6.0 (112 atoms): 252 s on 4 vCPUs (Intel Xeon).", "test of whether clusters break a slab's bonds, on the learned potential PET-OMat-S v1.0.0 (112 atoms): 187 s on 4 vCPUs (Intel Xeon).", "drawing of a cluster's random starts, 14 runs (109 to 114 atoms): 2 to 5 s each on 4 vCPUs (AMD EPYC, Intel Xeon).", "PBEsol relaxation of a clean slab, 2 runs (108 atoms): 50 to 159 s each on 16 vCPUs (AMD EPYC).", "rev-vdW-DF2 relaxation of a clean slab, 2 runs (108 atoms): 60 to 187 s each on 16 vCPUs (AMD EPYC).", "HSE06+D3(BJ) single point, with no result as it ran out of memory: 3,360 s on 32 vCPUs (Intel Xeon).", "r²SCAN+rVV10 single point of a clean slab, with the search for lower states, in the DFT code (108 atoms): 292 s on 16 vCPUs (AMD EPYC).", "r²SCAN+rVV10 states of a free atom in the DFT code (1 atoms): 95 s on 8 vCPUs (AMD EPYC).", "r²SCAN+rVV10 relaxation of a bulk metal in the DFT code (1 atoms): 14 s on 8 vCPUs (AMD EPYC).", "r²SCAN+rVV10 single point of a clean slab, for its band edges, in the DFT code (108 atoms): 10 s on one H200.", "PBEsol single point of a clean slab, with the search for lower states, in the DFT code (108 atoms): 125 s on 16 vCPUs (AMD EPYC).", "PBEsol states of a free atom in the DFT code (1 atoms): 17 s on 8 vCPUs (AMD EPYC).", "PBEsol relaxation of a bulk metal in the DFT code (1 atoms): 14 s on 8 vCPUs (AMD EPYC).", "rev-vdW-DF2 single point of a clean slab, with the search for lower states, in the DFT code (108 atoms): 132 s on 16 vCPUs (AMD EPYC).", "rev-vdW-DF2 states of a free atom in the DFT code (1 atoms): 48 s on 8 vCPUs (AMD EPYC).", "rev-vdW-DF2 relaxation of a bulk metal in the DFT code (1 atoms): 13 s on 8 vCPUs (AMD EPYC).", "HSE06+D3(BJ) single point of a clean slab, with the search for lower states, in the DFT code (108 atoms): 84 s on one H200.", "HSE06+D3(BJ) states of a free atom in the DFT code (1 atoms): 251 s on 8 vCPUs (AMD EPYC).", "HSE06+D3(BJ) single point of a clean slab, for its band edges, in the DFT code (108 atoms): 15 s on one H200."]}